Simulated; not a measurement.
{"formula": "RbBa4P3O", "space_group": "I4/mcm", "property": "band gap", "method": {"name": "HSE06, without phonons or spin–orbit coupling, but for the values that name the coupling", "program": "dft", "known_error": "In our tests on 150 semiconductors to which it gave 1 to 4 eV, HSE06 missed the measured gap by 0.3 eV on average, and was up to about 1 eV too narrow in ionic ones."}, "notes": ["HSE06's band edges were sought on its k-mesh, at points where the ground state's bands lie at or near their edges, and where its own levels pointed to a narrower gap. So a place that symmetry doesn't fix is usually taken from those bands, and is only rough.", "Coordinates of k are in the reciprocal axes of the conventional cell."], "values": {"band_gap_eV": 1.82, "gap_type": "indirect", "valence_top_at": "zone-boundary point k = (0.5, 0.5, 0)", "conduction_bottom_at": "near k = (0.2, 0.2, 1)", "least_direct_gap_eV": 1.99, "least_direct_gap_at": "near k = (0.36, 0.36, 0)", "band_gap_with_spin_orbit_eV": 1.83}, "structure": {"cell": {"a": 8.273, "c": 15.592}, "sites": [["Rb", "4c", 0, 0, 0], ["Ba", "16l", 0.1683, 0.6683, 0.1495], ["P", "4a", 0, 0, 0.25], ["P", "8h", 0.4029, 0.9029, 0], ["O", "4b", 0, 0.5, 0.25]], "relaxed_in": "r²SCAN+rVV10", "starting_structure": "a guess, made by putting other elements into another crystal's structure, and relaxing or resizing it with learned potentials"}, "ground_state": {"method": "r²SCAN+rVV10", "program": "dft", "energy_above_hull_meV_per_atom": 0, "band_gap_eV": 1.33, "magnetic_order": "none"}, "notes_on_the_results": {"notes": ["The gap with spin–orbit coupling is HSE06's, plus the 0.01 eV that the coupling adds to the gap in r²SCAN on this structure."]}, "run_times": {"this_property": ["HSE06 single point with band energies (18 atoms, 32 k-points, bands at 5 k-points): 25 s on 16 vCPUs (AMD EPYC).", "r²SCAN single point, 2 runs (18 atoms): 12 s (16 k-points) and 17 s (75 k-points) on 4 vCPUs (Intel Xeon).", "r²SCAN single point with band energies, 3 runs (18 atoms, 16 k-points): from 7 s (bands at 36 k-points) to 11 s (bands at 32 k-points) on 16 vCPUs (AMD EPYC), summing to 29 s.", "r²SCAN single point with band energies (18 atoms, 16 k-points, bands at 10 k-points): 27 s on 4 vCPUs (Intel Xeon).", "r²SCAN+SOC single point with band energies (18 atoms, 16 k-points, with a search for the band edges over many further k-points): 29 s on 16 vCPUs (Intel Xeon).", "Together these used 26 vCPU-minutes.", "Of these, the runs added for a study of the band edges with spin–orbit coupling (methods run: r²SCAN, r²SCAN+SOC) used 19 vCPU-minutes.", "A calculation may also rest on runs that weren't added for it."]}}